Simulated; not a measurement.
{"formula": "Ac2CrO6", "space_group": "C2/c", "property": "effective masses", "method": {"name": "r²SCAN without spin–orbit coupling or phonons, as the bare bands' conductivity masses, averaged over each edge's carriers at 300 K", "program": "The DFT code and BoltzTraP2 26.3.1"}, "notes": ["A carrier's mass is the harmonic mean over directions.", "The distance to the next band is the least at one k-point, among the states within 0.1 eV of the edge.", "Spin–orbit coupling on its heavy atoms can change the masses markedly.", "Coordinates of k are in the reciprocal axes of the conventional cell.", "The remaining notes are on the crystal's structure and ground state.", "The gap in r²SCAN is typically 20 to 30% too narrow, by our tests."], "caution": "Some of these results are doubtful; see the notes after them.", "structure": {"cell": {"a": 15.044, "b": 4.475, "c": 8.673, "beta": 106.89}, "sites": [["Cr", "4e", 0, 0.0433, 0.25], ["Ac", "8f", 0.167, 0.4921, 0.0836], ["O", "8f", 0.0016, 0.2606, 0.4038], ["O", "8f", 0.094, 0.1619, 0.7946], ["O", "8f", 0.245, 0.0162, 0.6223]], "relaxed_in": "r²SCAN", "starting_structure": "a guess, made by putting other elements into another crystal's structure, and relaxing or resizing it with learned potentials"}, "values": {"electron_mass_mₑ": 10, "electron_masses_by_direction_mₑ": {"along b": 4.7, "at 3° from c": 16, "at 3° from the normal to the bc plane": 41}, "electron_density_of_states_mass_mₑ": 17, "effective_density_of_conduction_states_at_300_K_per_cm3": 1.7e+21, "conduction_bottom_at": "near k = (0.43, 0, 0.2)", "distance_to_the_next_conduction_band_eV": 0.0, "hole_mass_mₑ": 3.4, "hole_masses_by_direction_mₑ": {"along b": 2.1, "along c": 2.6, "normal to the bc plane": 40}, "hole_density_of_states_mass_mₑ": 11, "effective_density_of_valence_states_at_300_K_per_cm3": 8.9e+20, "valence_top_at": "near k = (0.44, 0.27, −0.32)", "distance_to_the_next_valence_band_eV": 0.0}, "ground_state": {"method": "r²SCAN", "program": "dft", "energy_above_hull_meV_per_atom": 0, "magnetic_order": "none"}, "notes_on_the_results": {"notes": ["HSE06 puts the conduction bottom at zone-boundary point k = (1, 0, 0), so the electrons' masses may differ from these."], "on_the_method": {"known_error": "We have no test on bands as narrow as its electrons' and holes', whose masses depend strongly on the functional, and whose real carriers often hop as small polarons."}}, "run_times": {"this_property": ["r²SCAN single point with band energies, 5 runs (18 atoms, 36 k-points): from 9 s (bands at 58 k-points) to 49 s (bands at 271 k-points) on 16 vCPUs, summing to 2.1 min.", "r²SCAN single point with band energies, 2 runs (18 atoms, 36 k-points): 42 s (bands at 7 k-points) and 42 s (bands at 2 k-points) on 4 vCPUs (Intel Xeon).", "BoltzTraP2, band interpolation and Boltzmann transport (18 atoms, 8 bands, 581 irreducible k-points): 30 s on 4 vCPUs (AMD EPYC).", "Together these used 41 vCPU-minutes."]}}